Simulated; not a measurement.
{"material": "Immm Rb₂PtS₂(011) on P2₁/c Ca₃WO₆(001)", "family": "junctions of semiconductors and insulators", "design": {"substrate": "Ca3WO6", "film": "Rb2PtS2", "fit": 1}, "method": "One abrupt interface between two stoichiometric slabs in vacuum, at 0 K, with the film strained to the substrate. Indices are on the axes of each space group's standard setting. Each crystal was relaxed beforehand in r²SCAN+rVV10 in VASP. The learned potential PET-MAD ranked its faces and endings, and with D3 chose the arrangement, and but for magnetic metals and some other magnets set the film's thinning and inner displacements and each slab's far face, which DFT holds as they are. r²SCAN+rVV10 in our DFT code (PAW, 480 eV, dipole correction) relaxed up to 6 Å on each side of the interface, and the same atoms of each slab alone, for up to three pairs of endings. The values are those of the pair with the highest work of separation less the cost of its two cuts, which is the potential's less what the bare slabs gain in DFT. Band edges are those of the unstrained bulk crystals in HSE06, plus any spin–orbit shift from r²SCAN in VASP, lined up by the atoms' potentials in each slab's middle, and followed to the interface along any field there.", "check_against_measurements": {"summary": "The valence offsets were compared with published measurements on 103 pairs, whatever face was measured, and the conduction offsets on 40, many of them derived from measured gaps. They were 0.91 and 0.93 eV off (root mean square). Half of the valence offsets were within 0.38 eV, but 19 missed by over 1 eV, and the worst by 3.9 eV. Sorted afterwards, those with a face that is said to be made neutral by a partly filled plane, or with a warning of a field, did no better than predicting no change, and those with a gap of over 6 eV were about 1.2 eV off. The work and the dipole are unchecked. About a fifth of the library was added after this comparison: most of its magnets, ordered alloys and semimetals, every crystal of over 24 atoms, and those with Pr, Nd or a noble gas.", "properties": {"valence offset": {"bar": "missed, with a mean error in a change of 0.92 eV, against a bar of 0.35 and 1.76 for predicting no change", "least_change_taken_as_resolved": "0.95 eV"}, "conduction offset": {"bar": "missed, with a mean error in a change of 0.70 eV, against a bar of 0.35 and 1.42 for predicting no change", "least_change_taken_as_resolved": "0.95 eV"}}}, "known_limit": "Our DFT code often warns that a k-mesh, which is shifted off Γ, lacks the crystal's symmetry. For 107 bulk crystals with that warning, the HSE06 gaps were within 0.1 eV of VASP's. Its effect on the slabs is untested.", "warnings": ["Nothing tests how far the two crystals would react in time, or whether this interface could be grown. Other faces, endings or oxygen contents can give very different values."], "substrate": {"formula": "Ca3WO6", "space_group": "P2_1/c", "lattice_lengths_A": [5.518, 5.811, 9.664], "face": "(001)", "cells_in_the_ending": 1, "outer_planes_before_relaxing": "O₂, CaW at 0.6 Å, O₂ at 1.1 Å, Ca₂O at 2.5 Å", "on_the_relaxed_bare_face": "each element's outermost atom lies at a depth of 0.0 Å for O, 0.6 Å for Ca and 1.0 Å for W", "hse06_gap_eV": 4.62, "r2scan_rvv10_gap_without_spin_orbit_coupling_eV": 3.63, "spin_orbit_coupling_included": true, "bare_ionisation_energy_eV": 6.99, "bare_electron_affinity_eV": 2.37}, "film": {"formula": "Rb2PtS2", "space_group": "Immm", "lattice_lengths_A": [3.641, 7.262, 9.792], "face": "(011)", "cells_in_the_ending": 1, "outer_planes_before_relaxing": "Rb, S at 0.6 Å, Pt at 1.8 Å", "on_the_relaxed_bare_face": "each element's outermost atom lies at a depth of 0.0 Å for Rb, 0.5 Å for S and 1.8 Å for Pt", "note": "The lattice lengths are the unstrained crystal's, and the bare levels the strained film's.", "hse06_gap_eV": 2.41, "r2scan_rvv10_gap_without_spin_orbit_coupling_eV": 1.5, "spin_orbit_coupling_included": true, "bare_ionisation_energy_eV": 3.11, "bare_electron_affinity_eV": 0.7}, "fit": "3 cells of Rb₂PtS₂(011) on 2 of Ca₃WO₆(001), with [31-1] along [110], in 64.1 Å² and 160 atoms; the film is strained by +1.0% and −4.7% in the plane and +2.0% along its normal", "values": {"valence_offset_eV": 2.95, "conduction_offset_eV": 0.74, "work_of_separation_J_per_m2": 0.53, "shortest_distance_across_A": 2.82, "interface_dipole_eV": -0.93, "alignment": "staggered (type II), with the lower conduction edge in Ca₃WO₆ and the higher valence edge in Rb₂PtS₂"}, "standard_errors": {}, "definitions": {"valence_offset_eV": "The film's valence edge less the substrate's.", "conduction_offset_eV": "The film's conduction edge less the substrate's.", "work_of_separation_J_per_m2": "The energy to part the interface into two relaxed slabs, with the film still strained.", "shortest_distance_across_A": "The shortest distance between an atom of the substrate and one of the film.", "interface_dipole_eV": "How far joining raises the film's levels against the substrate's, from where a common vacuum level puts them."}, "search": ["the learned potential PET-MAD, with D3's dispersion, relaxed 32 placings of 2 pairs of endings, and has a work of separation of 0.59 J/m² for this one", "Ca₃WO₆ ends, before relaxing and in one cell of its face, in O₂, CaW at 0.6 Å, O₂ at 1.1 Å, Ca₂O at 2.5 Å", "Rb₂PtS₂ ends, before relaxing and in one cell of its face, in Rb, S at 0.6 Å, Pt at 1.8 Å"], "other_endings": ["in the same DFT with Ca₃WO₆ ending in Ca₂O, O at 0.4 Å, O₂ at 1.7 Å, CaW at 2.2 Å, which ranks 0.07 J/m² behind: valence offset +2.34 eV, conduction offset +0.13 eV, dipole −0.68 eV and work of separation 0.46 J/m², with a bare ionisation energy of 6.13 eV for Ca₃WO₆ and Rb–O nearest across (its joined cell's furthest atom, of Ca, moved 0.61 Å)"], "bonding": "shortest distance across 2.82 Å (Rb–O, the film's atom first); contacts within 1.17 times their covalent radii and 0.7 Å of both atoms' shortest: Rb–O 9.4 per nm² at 2.82–3.33 Å, S–Ca 3.1 per nm² at 2.96–3.16 Å, Rb–W 3.1 per nm² at 3.40–3.75 Å, Rb–Ca 1.6 per nm² at 3.54 Å", "structure": {"cell_A": [[5.518, 5.811, 0.0], [-5.518, 5.811, 0.0], [0.0, 0.0, 56.0]], "symbols": "O Ca Ca O O O Ca W O O O Ca Ca O O O Ca W O O O Ca Ca O O O Ca W O O O Ca Ca O O O Ca W O O O Ca Ca O O O Ca W O O O Ca Ca O O O Ca W O O O Ca Ca O O O Ca W O O O Ca Ca O O O Ca W O O O Ca Ca O O O Ca W O O O Ca Ca O O O Ca W O O Rb S Pt S Rb Rb S Pt S Rb Rb S Pt S Rb Rb S Pt S Rb Rb S Pt S Rb Rb S Pt S Rb Rb S Pt S Rb Rb S Pt S Rb Rb S Pt S Rb Rb S Pt S Rb Rb S Pt S Rb Rb S Pt S Rb", "substrate_atoms": 100, "positions_from_the_learned_potential_A": [[0.67, 5.48, 6.86], [-2.84, 6.12, 7.2], [0.25, 3.37, 7.22], [2.39, 2.6, 7.18], [3.77, 4.55, 8.47], [-0.96, 7.8, 8.66], [-5.44, 5.83, 8.98], [-2.59, 8.72, 8.98], [1.3, 3.88, 9.36], [-3.49, 7.05, 9.46], [-2.04, 9.01, 10.81], [0.18, 2.56, 10.93], [2.76, 5.46, 11.03], [-0.55, 6.13, 11.19], [0.99, 4.21, 12.41], [-3.87, 6.83, 12.57], [-2.69, 8.72, 12.97], [-5.44, 5.81, 12.97], [4.02, 4.8, 13.38], [-0.85, 7.42, 13.54], [0.7, 5.5, 14.77], [-2.61, 6.16, 14.92], [-0.03, 9.06, 15.01], [2.18, 2.59, 15.16], [3.73, 4.51, 16.39], [-1.14, 7.7, 16.55], [-5.47, 5.81, 16.96], [-2.71, 8.72, 16.96], [1.24, 3.92, 17.36], [-3.63, 7.11, 17.52], [-2.08, 9.03, 18.75], [0.13, 2.56, 18.9], [2.7, 5.46, 19.0], [-0.6, 6.12, 19.15], [0.95, 4.21, 20.38], [-3.93, 6.81, 20.54], [-2.72, 8.68, 20.84], [-5.48, 5.81, 20.96], [3.99, 4.73, 21.39], [-0.93, 7.39, 21.5], [0.63, 5.54, 22.77], [-2.6, 6.06, 22.93], [-0.2, 9.12, 22.96], [1.96, 2.59, 22.94], [3.78, 4.4, 24.43], [-1.33, 7.66, 24.42], [0.05, 0.06, 25.24], [2.57, 2.91, 24.6], [1.29, 4.03, 25.27], [-3.65, 7.31, 25.51], [-4.85, 5.48, 6.86], [2.68, 6.12, 7.2], [0.25, 9.18, 7.22], [2.39, 8.41, 7.18], [-1.75, 4.55, 8.47], [-0.96, 1.98, 8.66], [0.07, 5.83, 8.98], [-2.59, 2.91, 8.98], [1.3, 9.69, 9.36], [2.03, 7.05, 9.46], [-2.04, 3.2, 10.81], [0.18, 8.37, 10.93], [-2.76, 5.46, 11.03], [4.96, 6.13, 11.19], [0.99, 10.02, 12.41], [1.65, 6.83, 12.57], [-2.69, 2.91, 12.97], [0.07, 5.81, 12.97], [-1.5, 4.8, 13.38], [-0.85, 1.6, 13.54], [-4.82, 5.5, 14.77], [2.91, 6.16, 14.92], [-0.03, 3.25, 15.01], [2.18, 8.41, 15.16], [-1.79, 4.51, 16.39], [-1.14, 1.89, 16.55], [0.05, 5.81, 16.96], [-2.71, 2.91, 16.96], [1.24, 9.73, 17.36], [1.89, 7.11, 17.52], [-2.08, 3.22, 18.75], [0.13, 8.37, 18.9], [-2.81, 5.46, 19.0], [4.91, 6.12, 19.15], [0.95, 10.02, 20.38], [1.59, 6.81, 20.53], [-2.72, 2.87, 20.83], [0.04, 5.81, 20.96], [-1.53, 4.74, 21.39], [-0.94, 1.57, 21.51], [-4.88, 5.54, 22.78], [2.92, 6.05, 22.93], [-0.22, 3.32, 22.96], [2.0, 8.37, 22.94], [-1.74, 4.39, 24.44], [-1.29, 1.84, 24.5], [0.01, 5.93, 25.2], [2.59, 8.69, 24.61], [1.29, 9.8, 25.25], [1.88, 7.27, 25.5], [3.09, 6.93, 49.14], [-0.59, 3.69, 48.57], [-2.44, 4.55, 47.33], [3.08, 5.44, 46.11], [-0.59, 2.24, 45.46], [-2.43, 5.17, 43.27], [3.09, 7.78, 42.65], [-0.59, 2.84, 41.42], [-2.43, 3.71, 40.18], [3.08, 6.32, 39.57], [-0.59, 3.48, 37.32], [4.93, 6.1, 36.7], [3.09, 6.97, 35.47], [-0.59, 2.03, 34.23], [-2.43, 4.64, 33.62], [3.11, 7.57, 31.38], [-0.6, 4.35, 30.7], [4.92, 5.2, 29.66], [3.17, 6.06, 28.36], [-0.46, 2.86, 27.37], [-4.27, 6.93, 49.14], [3.08, 3.69, 48.57], [1.24, 4.55, 47.33], [-4.27, 5.44, 46.11], [-2.43, 8.05, 45.46], [1.25, 5.17, 43.27], [1.25, 1.97, 42.65], [-2.43, 8.66, 41.42], [1.25, 3.71, 40.18], [-4.27, 6.32, 39.57], [3.09, 3.48, 37.32], [-2.43, 6.1, 36.7], [-4.27, 6.97, 35.47], [-2.43, 7.84, 34.23], [1.24, 4.64, 33.62], [1.21, 1.76, 31.39], [3.03, 4.37, 30.84], [-2.44, 5.2, 29.49], [-4.37, 6.05, 28.35], [-2.43, 8.6, 27.93], [-0.59, 6.93, 49.14], [1.25, 9.5, 48.57], [-0.6, 10.36, 47.33], [-0.6, 5.44, 46.11], [1.25, 8.05, 45.46], [-0.59, 10.98, 43.27], [-0.59, 7.78, 42.65], [1.25, 8.66, 41.42], [-0.59, 9.52, 40.18], [-0.59, 6.32, 39.57], [1.25, 9.29, 37.32], [1.25, 6.1, 36.7], [-0.59, 6.97, 35.47], [1.25, 7.84, 34.23], [-0.59, 10.45, 33.62], [-0.59, 7.54, 31.38], [1.3, 10.19, 30.85], [1.26, 5.21, 29.5], [-0.58, 5.99, 28.19], [1.23, 8.62, 27.88]], "relaxed_positions_A": [[0.67, 5.48, 6.86], [-2.84, 6.12, 7.2], [0.25, 3.37, 7.22], [2.39, 2.6, 7.18], [3.77, 4.55, 8.47], [-0.96, 7.8, 8.66], [-5.44, 5.83, 8.98], [-2.59, 8.72, 8.98], [1.3, 3.88, 9.36], [-3.49, 7.05, 9.46], [-2.04, 9.01, 10.81], [0.18, 2.56, 10.93], [2.76, 5.46, 11.03], [-0.55, 6.13, 11.19], [0.99, 4.21, 12.41], [-3.87, 6.83, 12.57], [-2.69, 8.72, 12.97], [-5.44, 5.81, 12.97], [4.02, 4.8, 13.38], [-0.85, 7.42, 13.54], [0.7, 5.5, 14.77], [-2.61, 6.16, 14.92], [-0.03, 9.06, 15.01], [2.18, 2.59, 15.16], [3.73, 4.51, 16.39], [-1.14, 7.7, 16.55], [-5.47, 5.81, 16.96], [-2.71, 8.72, 16.96], [1.24, 3.92, 17.36], [-3.63, 7.11, 17.52], [-2.08, 9.03, 18.75], [0.13, 2.56, 18.9], [2.7, 5.46, 19.0], [-0.6, 6.12, 19.15], [0.95, 4.21, 20.38], [-3.93, 6.82, 20.52], [-2.72, 8.69, 20.85], [-5.48, 5.82, 20.97], [3.99, 4.74, 21.4], [-0.92, 7.4, 21.49], [0.65, 5.56, 22.76], [-2.6, 6.07, 22.95], [-0.18, 9.13, 23.0], [1.98, 2.57, 22.94], [3.78, 4.39, 24.47], [-1.34, 7.64, 24.39], [0.03, 0.07, 25.36], [2.57, 2.91, 24.61], [1.22, 4.01, 25.17], [-3.63, 7.32, 25.54], [-4.85, 5.48, 6.86], [2.68, 6.12, 7.2], [0.25, 9.18, 7.22], [2.39, 8.41, 7.18], [-1.75, 4.55, 8.47], [-0.96, 1.98, 8.66], [0.07, 5.83, 8.98], [-2.59, 2.91, 8.98], [1.3, 9.69, 9.36], [2.03, 7.05, 9.46], [-2.04, 3.2, 10.81], [0.18, 8.37, 10.93], [-2.76, 5.46, 11.03], [4.96, 6.13, 11.19], [0.99, 10.02, 12.41], [1.65, 6.83, 12.57], [-2.69, 2.91, 12.97], [0.07, 5.81, 12.97], [-1.5, 4.8, 13.38], [-0.85, 1.6, 13.54], [-4.82, 5.5, 14.77], [2.91, 6.16, 14.92], [-0.03, 3.25, 15.01], [2.18, 8.41, 15.16], [-1.79, 4.51, 16.39], [-1.14, 1.89, 16.55], [0.05, 5.81, 16.96], [-2.71, 2.91, 16.96], [1.24, 9.73, 17.36], [1.89, 7.11, 17.52], [-2.08, 3.22, 18.75], [0.13, 8.37, 18.9], [-2.81, 5.46, 19.0], [4.91, 6.12, 19.15], [0.95, 10.02, 20.38], [1.59, 6.82, 20.5], [-2.72, 2.87, 20.85], [0.04, 5.82, 20.97], [-1.53, 4.75, 21.4], [-0.93, 1.58, 21.51], [-4.88, 5.55, 22.77], [2.94, 6.05, 22.97], [-0.2, 3.32, 23.0], [2.02, 8.35, 22.95], [-1.75, 4.39, 24.46], [-1.3, 1.83, 24.49], [-0.01, 5.94, 25.25], [2.59, 8.69, 24.62], [1.24, 9.79, 25.18], [1.88, 7.28, 25.51], [3.1, 6.89, 49.14], [-0.59, 3.66, 48.57], [-2.43, 4.52, 47.33], [3.09, 5.41, 46.11], [-0.59, 2.21, 45.46], [-2.42, 5.14, 43.26], [3.1, 7.75, 42.65], [-0.58, 2.81, 41.42], [-2.42, 3.68, 40.18], [3.09, 6.29, 39.57], [-0.58, 3.45, 37.31], [4.94, 6.07, 36.7], [3.1, 6.94, 35.47], [-0.58, 1.99, 34.23], [-2.43, 4.61, 33.62], [3.12, 7.54, 31.38], [-0.59, 4.34, 30.68], [4.93, 5.17, 29.64], [3.2, 6.02, 28.3], [-0.47, 2.88, 27.45], [-4.26, 6.89, 49.14], [3.09, 3.66, 48.57], [1.25, 4.52, 47.33], [-4.27, 5.41, 46.11], [-2.42, 8.02, 45.46], [1.26, 5.14, 43.26], [1.26, 1.94, 42.65], [-2.42, 8.62, 41.42], [1.26, 3.68, 40.18], [-4.27, 6.29, 39.57], [3.1, 3.45, 37.31], [-2.42, 6.07, 36.7], [-4.26, 6.94, 35.47], [-2.42, 7.81, 34.23], [1.25, 4.61, 33.62], [1.22, 1.72, 31.4], [3.03, 4.35, 30.83], [-2.43, 5.19, 29.46], [-4.37, 6.02, 28.32], [-2.45, 8.57, 27.96], [-0.58, 6.89, 49.14], [1.25, 9.47, 48.57], [-0.59, 10.33, 47.33], [-0.59, 5.41, 46.11], [1.25, 8.02, 45.46], [-0.58, 10.95, 43.26], [-0.58, 7.75, 42.65], [1.26, 8.62, 41.42], [-0.58, 9.49, 40.18], [-0.59, 6.29, 39.57], [1.26, 9.26, 37.31], [1.26, 6.07, 36.7], [-0.58, 6.94, 35.47], [1.26, 7.81, 34.23], [-0.59, 10.42, 33.62], [-0.58, 7.53, 31.39], [1.32, 10.17, 30.84], [1.27, 5.2, 29.47], [-0.58, 6.0, 28.16], [1.25, 8.6, 27.92]], "largest_force_eV_per_A": 0.024}, "run_times": ["structure search with the learned potential PET-MAD and D3 (160 atoms): 312 s on 16 vCPUs (AMD EPYC).", "r²SCAN+rVV10 potentials and edges of a bulk crystal in our DFT code, 2 runs (5 to 20 atoms): 10 to 21 s each on 16 vCPUs (Intel Xeon).", "HSE06 band edges of a bulk crystal in our DFT code (20 atoms): 14 s on 60 vCPUs (Intel Xeon).", "HSE06 band edges of a bulk crystal in our DFT code (5 atoms): 13 s on 16 vCPUs (AMD EPYC).", "r²SCAN+rVV10 relaxation of a slab in our DFT code, 5 runs (60 to 160 atoms): 38 to 1,168 s each on 16 vCPUs (AMD EPYC, Intel Xeon).", "r²SCAN+rVV10 single point of a slab in our DFT code, 5 runs (60 to 160 atoms): 83 to 489 s each on 16 vCPUs (AMD EPYC, Intel Xeon)."]}